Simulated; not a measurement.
{"title": "Diffusion of Au through ordered TiTaN₂, as an interstitial", "series": ["Au in conducting nitrides, between the sites", "Guests in ordered TiTaN₂, between the sites"], "method": "Plane-wave PAW DFT in our DFT code, in a neutral periodic cell of the ideal crystal, of fixed size, at 0 K, with no zero-point energy or spin–orbit coupling. The learned potential PET-OMat-S 1.0 proposed starting structures, and gives none of the values. r²SCAN relaxed them with quicker settings: a 2×2×2 k-mesh, a smearing of 0.2 eV, coarser grids, larger cores for a host's late metals, and plane waves that fade out around 390 eV. r²SCAN's energies are single points at those structures, on a 6×6×6 mesh (interpolated from a coarser one) with that cutoff at 510 eV and a search for lower electronic and magnetic states, and are extrapolated from a smearing of 0.1 eV to none. PBEsol, RPBE and optB86b-vdW gave single points on the coarse mesh, with spin only where r²SCAN has moments and with those structures stretched to each one's own lattice, and take r²SCAN's correction for the mesh. Tantalum has 13 valence electrons.", "search": "The potential found 30 forms and tried 112 paths between them. r²SCAN then made 29 relaxations, screened the saddles that could matter by single points, and made 11 climbing-image elastic bands, from bent starts. No saddle's vibrations were calculated. The search lets the guest push out a host atom that stays near, but adds no other defect to the ideal crystal. This is diffusion through the perfect lattice, while in a real film grain boundaries are often much faster.", "definitions": "The migration barrier is the highest saddle of the lowest path found on which the guest can travel without end, over the defect's lowest form. The highest saddle over the guest's own element is the solution energy plus the barrier. The guest comes from face-centred cubic Au. A relaxation volume is by how much the defect would swell the crystal at a fixed shape (which the bulk modulus also assumes), and directions are on the conventional cell's three axes.", "known_errors": "Interstitials' barriers in compounds haven't been checked against measurements. In tests, a final mesh 1.6 times as dense moved 9 barriers by 0.01 eV on average (0.4% of their size, and 0.03 eV at most), and 21 vacancies' formation energies by 0.03 eV on average (1.4% of their size, and 0.13 eV at most). Cells of twice the size moved 14 barriers by 0.09 eV on average (3.0% of their size, and 0.39 eV at most), and 12 vacancies' formation energies by 0.07 eV on average (2.3% of their size, and 0.29 eV at most). VASP in our DFT code's place moved 7 barriers by 0.01 eV on average (0.3% of their size, and 0.02 eV at most), and 4 vacancies' formation energies by 0.01 eV on average (0.3% of their size, and 0.02 eV at most). The search can miss a lower path or form. Of 53 routes that a test searched again, twice as hard and with other potentials, 4 ended with a saddle or a resting form over 0.1 eV lower, and 2 with one that much higher, by up to 23% of the barrier. ", "host": {"name": "ordered TiTaN₂", "structure": "rock salt with its two metals in the γ-LiFeO₂ order, as a model of the random alloy", "space_group": "I4_1/amd (141)", "r²SCAN lattice constants, Å": [4.319, 4.319, 8.647], "r²SCAN bulk modulus, GPa": 322, "supercell": "128 sites, at least 12.22 Å from their images", "formation energy, eV per atom": {"r²SCAN": -1.5, "PBEsol": -1.53, "RPBE": -1.12, "optB86b-vdW": -1.53}, "r²SCAN mean Bader charges, e": {"Ti": 1.74, "Ta": 2.06, "N": -1.9}}, "values": {"migration barrier, eV": {"r²SCAN": 2.08, "PBEsol": 2.15, "RPBE": 2.05, "optB86b-vdW": 2.13}, "solution energy, eV": {"r²SCAN": 10.31, "PBEsol": 10.66, "RPBE": 9.87, "optB86b-vdW": 10.38}, "highest saddle over the guest's own element, eV": {"r²SCAN": 12.39, "PBEsol": 12.81, "RPBE": 11.92, "optB86b-vdW": 12.51}, "directions": "That barrier is for travel along [1 0 0] or any equivalent.", "migration barrier in all three dimensions, eV": {"r²SCAN": 2.2, "PBEsol": 2.26, "RPBE": 2.18, "optB86b-vdW": 2.26}, "with the guest never resting on a host atom's site": {"lowest such form over the lowest of all, eV": {"r²SCAN": 1.3, "PBEsol": 1.27, "RPBE": 1.33, "optB86b-vdW": 1.31}, "migration barrier from that form, eV": {"r²SCAN": 0.78, "PBEsol": 1.02, "RPBE": 0.81, "optB86b-vdW": 0.93}}, "agreement": "r²SCAN, PBEsol, RPBE and optB86b-vdW put the migration barrier from 2.05 to 2.15 eV, a spread of 5% of r²SCAN's value."}, "rates": {"about": "Each is log₁₀ of a rate in s⁻¹, as ν exp(−E/kT) with that functional's energy. ν is 2 THz, the frequency in a sine-shaped well of the limiting hop's r²SCAN height, length and mass. That leaves out the entropy and the number of equivalent hops, which can add two or more decades, and an error of 0.1 eV is 0.75 decades at 400 °C.", "one interstitial's passages over the highest saddle": {"100 °C": {"r²SCAN": -15.8, "PBEsol": -16.7, "RPBE": -15.4, "optB86b-vdW": -16.4}, "400 °C": {"r²SCAN": -3.3, "PBEsol": -3.8, "RPBE": -3.1, "optB86b-vdW": -3.6}, "800 °C": {"r²SCAN": 2.5, "PBEsol": 2.2, "RPBE": 2.7, "optB86b-vdW": 2.3}}}, "the lowest form, in r²SCAN": {"form": "The guest is on a site of N, 0.23 Å from its centre. Empty or shared site: N (2.8 Å from the guest). An atom of N (2.6 Å from the guest) lies off the sites, 1.36 Å from an atom of N. An atom of N (3.1 Å from the guest) lies off the sites, 1.36 Å from an atom of N.", "guest's nearest atoms' distances, Å": {"Ti": [2.42, 2.44, 2.49], "Ta": [2.49, 2.55, 2.6], "N": [2.63, 2.9, 2.92, 2.93, 3.08, 3.1, 3.11, 3.12]}, "guest's Bader charge, e": -1.04, "guest's Bader volume, Å³": 18.5, "guest's moment, μB": 0.0, "relaxation volume, Å³": 28.8, "atoms around the guest (x y z from it, Å)": "Ti -0.46 0.16 -2.37; Ti -0.14 -2.42 0.31; Ta 2.44 0.17 0.44; Ti -0.15 2.47 0.25; Ta -2.53 0.08 0.30; Ta -0.17 0.08 2.60; N 1.43 -0.37 -2.17; N 2.07 -2.03 0.19; N -0.07 2.19 -1.93; N -0.23 -2.18 -1.95; N 2.09 2.25 0.29; N 2.49 0.40 -1.80; N -2.28 -2.10 0.21; N -2.43 0.03 -1.96; N -0.11 -2.09 2.37; N -2.28 2.21 0.19; N 2.01 0.04 2.48; N -0.11 2.24 2.33; N -2.27 0.05 2.41"}, "the highest saddle, in r²SCAN": {"on a hop in which": "the guest moves 2.16 Å and an atom of Ti moves 1.06 Å", "guest's nearest atoms' distances, Å": {"N": [1.95, 1.99, 2.45], "Ti": [2.27], "Ta": [2.41]}, "guest's Bader charge, e": -0.02, "guest's Bader volume, Å³": 14.5, "guest's moment, μB": 0.0, "relaxation volume, Å³": 30.7, "atoms around the guest (x y z from it, Å)": "N 0.16 1.21 -1.52; N 0.15 -1.55 1.24; Ti 0.51 1.55 1.57; Ta 0.10 -1.69 -1.71; N -2.01 0.99 0.98; Ta -2.13 -1.28 1.04; Ti -2.13 0.98 -1.34; N -1.97 -1.32 -1.30; Ti 2.39 0.81 -1.20; N 2.40 1.00 1.02; Ta 2.40 -1.26 0.83; N 2.18 -1.31 -1.35; N 0.15 0.90 3.32; N 0.17 3.32 0.91; Ti 0.21 -1.28 3.23"}, "path": {"about": "Energies here are r²SCAN's with the quicker settings, over form A, which is the lowest with the final ones. These hops can be repeated without end, and each round advances the guest by 2.16 Å along [1 0 0] on average.", "forms": {"A": {"energy, eV": 0.0, "form": "The guest is on a site of N, 0.23 Å from its centre. Empty or shared site: N (2.8 Å from the guest). An atom of N (2.6 Å from the guest) lies off the sites, 1.36 Å from an atom of N. An atom of N (3.1 Å from the guest) lies off the sites, 1.36 Å from an atom of N."}, "B": {"energy, eV": 1.21, "form": "The guest lies off the sites, 1.51 Å from the nearest. Empty or shared sites: Ti (1.5 Å from the guest), Ti (1.5 Å from the guest). An atom of Ti (2.3 Å from the guest) lies off the sites, 1.9 Å from an atom of N. An atom of Ti (2.3 Å from the guest) lies off the sites, 1.9 Å from an atom of N."}}, "hops": [{"from": "B", "to": "B", "in which": "the guest moves 2.16 Å and an atom of Ti moves 1.06 Å", "top, eV": 1.98}]}, "run_times": ["r²SCAN relaxation of the perfect supercell, in our DFT code (128 atoms): 82 s on 16 vCPUs (AMD EPYC).", "r²SCAN single points at the full cutoff, on the fine mesh with a search for lower electronic states, and on the coarse mesh, in our DFT code, 7 runs (128 to 129 atoms): 638 to 2,160 s each on 32 vCPUs (AMD EPYC, Intel Xeon).", "single points in PBEsol, RPBE, optB86b-vdW, in our DFT code, 2 runs (128 to 129 atoms): 118 to 1,240 s each on 8 vCPUs (AMD EPYC, AMD EPYC 9755).", "relaxations of a reference crystal or molecule in each functional, in our DFT code, 10 runs (1 to 8 atoms): 5 to 110 s each on 8 vCPUs (AMD EPYC, Intel Xeon).", "a search for forms and paths with the learned potential PET-OMat-S 1.0, which only proposes structures (129 atoms): 3,569 s on 8 vCPUs (AMD EPYC).", "a stretch of the search for the lowest path, which is many r²SCAN relaxations and elastic bands, in our DFT code, 6 runs (129 atoms): 5 to 4,539 s each on 16 vCPUs (AMD EPYC, Intel Xeon)."]}